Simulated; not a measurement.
{"material": "amorphous Si₇₄La₂₆ oxide", "family": "silicate, aluminate and oxynitride glasses", "design": {"Al": 0, "Mg": 0, "Sr": 0, "La": 26, "Y": 0, "Sc": 0, "Ta": 0, "Ti": 0, "nitrogen": 0}, "nominal_atomic_percent": {"Si": 25.78, "La": 9.06, "O": 65.16}, "method": "One small cell of this glass, which a learned potential quenched from the melt. r²SCAN in the DFT code relaxed the atoms without spin, in a cell whose volume the potential had set, and HSE06 was run on the result. A gap lies between a cell's highest filled and lowest empty levels at Γ, so tail and defect states count. The formation energy is from the elements' crystals and O₂ and N₂ molecules, with no correction. The quench is many orders of magnitude faster than any real melt's, and the glass has no hydrogen or pores, so a deposited film may be denser or lighter. This composition may crystallise or unmix when it is really melted.", "check_against_measurements": "None of these values has been checked against measurements.", "atoms_in_the_cell": {"La": 8, "O": 54, "Si": 21}, "shows_crystalline_order": false, "formation_energy_ev_per_atom": -3.135, "r2scan_gap_ev": 4.45, "hse06_gap_ev": 5.574, "relaxation": {"converged": true, "steps": 20, "energy_change_ev": -0.286, "largest_force_left_ev_per_angstrom": 0.035}, "structure_from_the_learned_potential": {"cubic_cell_side_angstrom": 10.796, "positions_angstrom": {"La": [[1.122, 0.144, 3.132], [7.262, 5.767, 1.801], [1.597, 4.035, 5.404], [5.546, 6.795, 9.163], [9.337, 8.531, 7.583], [10.785, 7.126, 2.631], [9.425, 2.745, 3.811], [6.34, 3.848, 5.832]], "O": [[4.033, 4.02, 5.08], [6.977, 0.358, 8.924], [0.36, 2.398, 6.448], [6.889, 5.162, 7.711], [7.41, 10.309, 6.514], [1.549, 5.484, 7.138], [8.375, 4.515, 5.191], [0.834, 5.816, 10.036], [3.574, 5.697, 0.035], [10.725, 0.186, 7.845], [3.212, 6.334, 4.212], [10.145, 9.354, 2.448], [7.725, 9.854, 1.422], [9.292, 1.043, 9.861], [9.509, 0.98, 2.317], [1.815, 8.54, 3.528], [0.88, 2.416, 3.653], [7.088, 1.931, 0.184], [2.37, 0.656, 6.877], [5.79, 8.829, 2.87], [2.207, 7.99, 10.688], [6.639, 8.634, 8.228], [2.007, 7.793, 6.014], [2.936, 0.787, 0.773], [1.677, 6.094, 1.682], [2.837, 9.875, 8.986], [5.177, 10.109, 0.673], [8.588, 6.613, 3.564], [7.388, 3.342, 2.388], [5.251, 1.629, 1.985], [5.7, 0.049, 4.626], [0.41, 9.879, 10.059], [9.299, 6.933, 6.103], [3.546, 6.988, 8.111], [3.56, 1.558, 9.081], [7.682, 2.886, 8.652], [3.59, 4.416, 2.507], [1.048, 1.632, 9.904], [8.198, 10.299, 4.014], [4.869, 10.647, 7.483], [9.458, 7.39, 9.449], [6.306, 7.688, 0.574], [0.336, 10.783, 5.262], [9.375, 4.804, 9.131], [1.095, 8.01, 8.276], [7.043, 5.158, 10.218], [3.78, 10.523, 2.918], [5.37, 3.891, 0.79], [4.113, 8.743, 4.87], [2.813, 3.282, 0.199], [10.64, 5.311, 4.361], [9.517, 5.923, 0.859], [5.777, 5.397, 3.773], [7.554, 1.835, 5.188]], "Si": [[1.636, 8.93, 9.505], [8.858, 10.315, 2.504], [2.764, 7.859, 4.614], [2.112, 6.946, 7.406], [2.583, 1.842, 10.35], [10.748, 0.54, 9.45], [6.293, 9.093, 1.331], [2.041, 6.378, 0.17], [4.213, 5.096, 3.855], [7.779, 4.518, 8.933], [9.981, 6.003, 10.089], [3.805, 4.316, 0.924], [4.327, 0.394, 1.519], [4.874, 9.712, 3.865], [9.182, 5.887, 4.904], [3.415, 0.275, 8.058], [0.745, 0.852, 6.538], [7.245, 0.268, 5.065], [7.779, 1.561, 9.595], [6.341, 2.682, 1.376], [6.387, 10.158, 7.815]]}}, "structure_relaxed_by_dft": {"cubic_cell_side_angstrom": 10.796, "positions_angstrom": {"La": [[1.011, 0.143, 3.233], [7.198, 6.014, 1.779], [1.615, 4.033, 5.424], [5.587, 6.898, 9.026], [9.454, 8.558, 7.466], [0.108, 7.07, 2.499], [9.396, 2.977, 3.415], [6.356, 3.908, 5.647]], "O": [[4.02, 3.977, 4.808], [7.035, 0.24, 9.132], [0.806, 2.333, 6.65], [6.772, 5.011, 7.722], [7.477, 10.656, 6.606], [1.674, 5.526, 7.144], [8.413, 4.551, 5.076], [0.737, 5.746, 9.873], [3.505, 5.622, 10.514], [10.723, 0.186, 7.933], [3.141, 6.319, 4.126], [10.118, 9.292, 2.515], [7.705, 9.803, 1.477], [9.323, 1.015, 10.001], [9.449, 0.917, 2.408], [1.845, 8.531, 3.412], [0.714, 2.408, 3.708], [7.159, 1.753, 0.448], [2.463, 0.35, 7.105], [5.732, 8.843, 2.858], [2.016, 7.828, 10.79], [6.849, 8.646, 8.058], [1.906, 7.797, 5.92], [2.854, 0.832, 0.963], [1.66, 5.72, 1.534], [2.953, 9.766, 9.302], [5.148, 10.305, 0.782], [8.68, 6.629, 3.438], [7.139, 3.649, 2.215], [5.155, 1.788, 2.116], [5.715, 10.777, 4.745], [0.422, 9.83, 10.135], [9.29, 6.962, 6.017], [3.643, 7.166, 7.936], [3.578, 1.477, 9.267], [7.553, 2.821, 8.911], [4.096, 4.753, 2.212], [1.038, 1.58, 9.993], [8.167, 10.18, 4.093], [4.946, 10.575, 7.693], [9.434, 7.359, 9.286], [6.163, 7.846, 0.466], [0.471, 10.696, 5.417], [9.234, 4.748, 9.117], [1.173, 8.064, 8.269], [6.957, 5.276, 10.239], [3.777, 10.594, 3.07], [5.21, 3.566, 0.278], [4.09, 8.687, 4.886], [2.647, 3.29, 0.304], [10.705, 5.366, 4.307], [9.467, 5.991, 0.765], [5.814, 5.636, 3.972], [7.559, 1.902, 4.875]], "Si": [[1.644, 8.861, 9.607], [8.826, 10.237, 2.583], [2.727, 7.851, 4.549], [2.158, 7.02, 7.338], [2.546, 1.82, 10.478], [10.751, 0.486, 9.532], [6.213, 9.19, 1.323], [1.949, 6.176, 0.054], [4.282, 5.205, 3.773], [7.637, 4.471, 9.005], [9.897, 5.979, 9.98], [3.832, 4.325, 0.687], [4.27, 0.511, 1.69], [4.864, 9.691, 3.933], [9.234, 5.926, 4.807], [3.497, 0.136, 8.307], [0.91, 0.757, 6.69], [7.275, 0.337, 5.046], [7.785, 1.487, 9.797], [6.207, 2.739, 1.287], [6.516, 10.197, 7.862]]}}, "run_times": ["a learned potential's quench at 7 K/ps in LAMMPS, 4 melts to a run, 4 runs (399 atoms): 2,547 to 3,945 s each on 4 vCPUs (AMD EPYC, Intel Xeon).", "a learned potential's quench of 6 small cells in LAMMPS (83 atoms): 180 s on 4 vCPUs (AMD EPYC).", "r²SCAN relaxation, 6 runs (78 to 83 atoms): 51 to 216 s each on 16 vCPUs (Intel Xeon).", "r²SCAN single point, 6 runs (78 to 83 atoms): 8 to 17 s each on 16 vCPUs (Intel Xeon).", "HSE06 single point, 6 runs (78 to 83 atoms): 18 to 41 s each on 16 vCPUs (Intel Xeon)."]}